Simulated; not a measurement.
{"formula": "Ba4Au", "space_group": "Cm", "property": "plasma frequency and Fermi velocity", "method": {"name": "r²SCAN", "program": "The DFT code and BoltzTraP2 26.3.1", "known_error": "In our tests on 28 metals, its plasma frequencies missed the measured ones by 13% in the median and were mostly too high, most of all in the magnets Fe and FeSn, at 1.7 and 2.6 times the measured."}, "notes": ["BoltzTraP2 interpolated the bands from 242 irreducible k-points. The sums over the Fermi surface are at 300 K, without spin–orbit coupling. The plasma frequency is Drude's, unscreened. All electrons are taken to have one mean free path λ, which isn't calculated. Correlations that make electrons heavier are left out.", "These are the figures of the magnetic order that is given, and can change much with that order.", "The remaining notes are on the crystal's structure and ground state.", "The crystal's structure is within 0.1 Å of space group C2/m."], "caution": "The crystal's structure or ground state is in some doubt; see the notes after the results.", "structure": {"cell": {"a": 15.465, "b": 4.174, "c": 10.097, "beta": 129.02}, "sites": [["Ba", "2a", 0, 0, 0], ["Ba", "2a", 0.085, 0, 0.6354], ["Ba", "2a", 0.2628, 0, 0.4849], ["Ba", "2a", 0.8218, 0, 0.1477], ["Au", "2a", 0.5426, 0, 0.3187]], "relaxed_in": "r²SCAN", "starting_structure": "a guess, made by putting other elements into a known structure and scaling its cell"}, "values": {"plasma_frequency_eV": 1.78, "rms_fermi_velocity_1e5_m_per_s": 2.81, "resistivity_times_mean_free_path_1e-16_ohm_m2": 46.8, "lowest_plasma_frequency_eV": 1.41, "highest_plasma_frequency_eV": 2.1, "resistivity_times_mean_free_path_along_best_axis_1e-16_ohm_m2": 33.9, "resistivity_times_mean_free_path_along_worst_axis_1e-16_ohm_m2": 71.3, "spin_polarisation_of_current_percent": 44}, "ground_state": {"method": "r²SCAN", "program": "dft", "energy_above_hull_meV_per_atom": 25, "magnetic_order": "ferromagnetic", "kind_of_order_is_decided_in_this_method": false}, "notes_on_the_results": {"notes": ["The plasma frequency is 2.10 eV along b, 1.76 at 14° from the normal to the bc plane and 1.41 at 14° from c, with a root mean square of 1.78.", "The resistivity times λ is 33.9 × 10⁻¹⁶ Ω m² along b, 48.5 at 18° from a and 71.3 at 18° from the normal to the ab plane, with a harmonic mean of 46.8.", "The mean plasma frequency is 1.51 eV for the majority spin and 0.94 eV for the minority spin, which add in squares. In these sums the two spins have 0.53 and 0.24 states per eV and atom, with root-mean-square velocities of 2.88 and 2.66 × 10⁵ m/s. With one relaxation time, the current's spin polarisation is 44%, in favour of the majority spin.", "The remaining notes are on the crystal's structure and ground state.", "The crystal's relaxation began in space group I4/m with 5 atoms in the primitive cell, and didn't keep that symmetry.", "Another structure of this formula, one from our own calculations in space group I4/mmm, lies 19 meV per atom below the crystal.", "The magnetic order is undecided, since a rougher run with opposed spins, which are slight within the atomic spheres, ended near or below parallel spins and wasn't followed up. DFT often gives a metal weak moments that the real one lacks, so this one's may not be real."]}, "run_times": {"this_property": ["r²SCAN single point with band energies, 3 runs (5 atoms, 375 k-points, spin-polarised): from 68 s (bands at 85 k-points) to 1.8 min (bands at 242 k-points) on 16 vCPUs (Intel Xeon), summing to 4.6 min.", "BoltzTraP2, band interpolation and Boltzmann transport, 2 runs (5 atoms, 10 bands): 3 s (85 irreducible k-points) and 3 s (242 irreducible k-points) on 4 vCPUs (AMD EPYC).", "Together these used 75 vCPU-minutes."]}}